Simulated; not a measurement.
{"series": "Whole layers on Mg(0001)", "what_changes": "the metal", "about": "These values are gathered from the members' own records, and the series may have further members that aren't given here. A pair of members is compared in the methods that have both. The methods disagree on it if two put it in opposite orders, each by more than any stated margin, and it's otherwise too close to tell if one is within that margin. Signs are counted likewise. A percentage is null where the mean size is within the margin. Agreement between methods doesn't show that they're right.", "quantities": [{"quantity": "layer 1's energy per atom over the bulk metal, in eV", "methods_and_checks": ["Slab DFT in our DFT code, on pseudomorphic layers in the face's smallest cell, whose stacking r²SCAN+rVV10 chose and each method relaxed (VASP's values are single points). A negative first layer wets. This method missed our own mark against measurements. In r²SCAN+rVV10 the first layer's sign gave the observed growth in 29 of 35 pairs, and wrongly said 'wets' in 1 and 'does not wet' in 5, while guessing that metals alone are wetted gets 29. Most of the latter misses are cobalt's. Real growth needn't be in equilibrium, and no nitride or carbide was among those pairs. On twelve of their own faces, metals' layers, which should be zero, were within 0.04 eV of it (about 1% of their cohesive energies). The smallest cell can hold a layer that isn't stable. "], "members": [{"member": "Ag", "r²SCAN+rVV10": 0.24, "PBEsol": 0.14, "rev-vdW-DF2": 0.09, "RPBE": -0.08}, {"member": "Al", "r²SCAN+rVV10": 0.46, "PBEsol": 0.42, "rev-vdW-DF2": 0.36, "RPBE": 0.38}, {"member": "Au", "r²SCAN+rVV10": -0.12, "PBEsol": -0.18, "rev-vdW-DF2": -0.25, "RPBE": -0.43}, {"member": "Hf", "r²SCAN+rVV10": 1.08, "PBEsol": 1.02, "rev-vdW-DF2": 1.02, "RPBE": 0.92}, {"member": "Ir", "r²SCAN+rVV10": 1.56, "PBEsol": 1.62, "rev-vdW-DF2": 1.42, "RPBE": 1.24}, {"member": "Mo", "r²SCAN+rVV10": 2.72, "PBEsol": 2.79, "rev-vdW-DF2": 2.68, "RPBE": 2.55}, {"member": "Nb", "note": "Its own record lists doubts.", "r²SCAN+rVV10": 1.8, "PBEsol": 1.9, "rev-vdW-DF2": 1.85, "RPBE": 1.69}, {"member": "Os", "r²SCAN+rVV10": 3.0, "PBEsol": 3.08, "rev-vdW-DF2": 2.86, "RPBE": 2.69}, {"member": "Pb", "note": "Its own record lists doubts.", "r²SCAN+rVV10": -0.03, "PBEsol": -0.06, "rev-vdW-DF2": 0.02, "RPBE": -0.05}, {"member": "Pd", "note": "Its own record lists doubts.", "r²SCAN+rVV10": -0.02, "PBEsol": -0.03, "rev-vdW-DF2": -0.13, "RPBE": -0.34}, {"member": "Pt", "note": "Its own record lists doubts.", "r²SCAN+rVV10": 0.11, "PBEsol": 0.16, "rev-vdW-DF2": 0.01, "RPBE": -0.18}, {"member": "Re", "r²SCAN+rVV10": 3.35, "PBEsol": 3.33, "rev-vdW-DF2": 3.16, "RPBE": 3.06}, {"member": "Ru", "r²SCAN+rVV10": 2.16, "PBEsol": 2.35, "rev-vdW-DF2": 2.17, "RPBE": 1.91}, {"member": "Ta", "r²SCAN+rVV10": 2.11, "PBEsol": 2.11, "rev-vdW-DF2": 2.05, "RPBE": 1.92}, {"member": "Ti", "note": "Its own record lists doubts.", "r²SCAN+rVV10": 1.1, "PBEsol": 1.27, "rev-vdW-DF2": 1.24, "RPBE": 1.08}, {"member": "V", "note": "Its own record lists doubts.", "r²SCAN+rVV10": 1.58, "PBEsol": 2.13, "rev-vdW-DF2": 2.02, "RPBE": 1.69}, {"member": "W", "r²SCAN+rVV10": 3.34, "PBEsol": 3.2, "rev-vdW-DF2": 3.08, "RPBE": 3.01}, {"member": "Zn", "r²SCAN+rVV10": 0.45, "PBEsol": 0.38, "rev-vdW-DF2": 0.25, "RPBE": 0.16}, {"member": "Zr", "r²SCAN+rVV10": 0.79, "PBEsol": 0.78, "rev-vdW-DF2": 0.79, "RPBE": 0.71}], "agreement": {"margin": 0.04, "all methods": {"on_each_member's_sign": {"agree": 15, "disagree": 2, "too_close_to_tell": 2}, "on_each_pair's_order": {"agree": 160, "disagree": 2, "too_close_to_tell": 9}}, "PBEsol against r²SCAN+rVV10": {"on_each_member's_sign": {"agree": 17, "disagree": 0, "too_close_to_tell": 2}, "on_each_pair's_order": {"agree": 163, "disagree": 1, "too_close_to_tell": 7}, "mean_difference": 0.0384, "mean_absolute_difference_as_percent_of_the_mean_size": 7.0, "mean_absolute_difference_in_changes_between_members_as_percent_of_their_mean_size": 10.9}, "rev-vdW-DF2 against r²SCAN+rVV10": {"on_each_member's_sign": {"agree": 16, "disagree": 0, "too_close_to_tell": 3}, "on_each_pair's_order": {"agree": 163, "disagree": 1, "too_close_to_tell": 7}, "mean_difference": -0.0521, "mean_absolute_difference_as_percent_of_the_mean_size": 9.1, "mean_absolute_difference_in_changes_between_members_as_percent_of_their_mean_size": 11.6}, "RPBE against r²SCAN+rVV10": {"on_each_member's_sign": {"agree": 15, "disagree": 2, "too_close_to_tell": 2}, "on_each_pair's_order": {"agree": 162, "disagree": 1, "too_close_to_tell": 8}, "mean_difference": -0.197, "mean_absolute_difference_as_percent_of_the_mean_size": 15.3, "mean_absolute_difference_in_changes_between_members_as_percent_of_their_mean_size": 10.7}}}, {"quantity": "layer 2's energy per atom over the bulk metal, in eV", "methods_and_checks": ["Slab DFT in our DFT code, on pseudomorphic layers in the face's smallest cell, whose stacking r²SCAN+rVV10 chose and each method relaxed (VASP's values are single points). A negative first layer wets. This method missed our own mark against measurements. In r²SCAN+rVV10 the first layer's sign gave the observed growth in 29 of 35 pairs, and wrongly said 'wets' in 1 and 'does not wet' in 5, while guessing that metals alone are wetted gets 29. Most of the latter misses are cobalt's. Real growth needn't be in equilibrium, and no nitride or carbide was among those pairs. On twelve of their own faces, metals' layers, which should be zero, were within 0.04 eV of it (about 1% of their cohesive energies). The smallest cell can hold a layer that isn't stable. "], "members": [{"member": "Ag", "r²SCAN+rVV10": 0.14, "PBEsol": 0.16, "rev-vdW-DF2": 0.13, "RPBE": 0.08}, {"member": "Al", "r²SCAN+rVV10": 0.17, "PBEsol": 0.12, "rev-vdW-DF2": 0.09, "RPBE": 0.12}, {"member": "Au", "r²SCAN+rVV10": 0.24, "PBEsol": 0.26, "rev-vdW-DF2": 0.22, "RPBE": 0.18}, {"member": "Hf", "r²SCAN+rVV10": -0.28, "PBEsol": -0.3, "rev-vdW-DF2": -0.29, "RPBE": -0.28}, {"member": "Ir", "r²SCAN+rVV10": 1.17, "PBEsol": 1.17, "rev-vdW-DF2": 1.12, "RPBE": 1.06}, {"member": "Mo", "r²SCAN+rVV10": -0.63, "PBEsol": -0.78, "rev-vdW-DF2": -0.73, "RPBE": -0.83}, {"member": "Nb", "note": "Its own record lists doubts.", "r²SCAN+rVV10": -0.2, "PBEsol": -0.31, "rev-vdW-DF2": -0.3, "RPBE": -0.32}, {"member": "Os", "r²SCAN+rVV10": 0.93, "PBEsol": 0.76, "rev-vdW-DF2": 0.74, "RPBE": 0.77}, {"member": "Pb", "note": "Its own record lists doubts.", "r²SCAN+rVV10": 0.28, "PBEsol": 0.27, "rev-vdW-DF2": 0.29, "RPBE": 0.28}, {"member": "Pd", "note": "Its own record lists doubts.", "r²SCAN+rVV10": 0.66, "PBEsol": 0.67, "rev-vdW-DF2": 0.6, "RPBE": 0.51}, {"member": "Pt", "note": "Its own record lists doubts.", "r²SCAN+rVV10": 1.03, "PBEsol": 1.01, "rev-vdW-DF2": 0.95, "RPBE": 0.89}, {"member": "Re", "r²SCAN+rVV10": -0.37, "PBEsol": -0.38, "rev-vdW-DF2": -0.35, "RPBE": -0.43}, {"member": "Ru", "r²SCAN+rVV10": 0.47, "PBEsol": 0.65, "rev-vdW-DF2": 0.62, "RPBE": 0.52}, {"member": "Ta", "r²SCAN+rVV10": -0.15, "PBEsol": -0.21, "rev-vdW-DF2": -0.21, "RPBE": -0.21}, {"member": "Ti", "note": "Its own record lists doubts.", "r²SCAN+rVV10": -0.14, "PBEsol": -0.2, "rev-vdW-DF2": -0.18, "RPBE": -0.19}, {"member": "V", "note": "Its own record lists doubts.", "r²SCAN+rVV10": 0.09, "PBEsol": -0.19, "rev-vdW-DF2": -0.05, "RPBE": 0.02}, {"member": "W", "r²SCAN+rVV10": -0.5, "PBEsol": -0.55, "rev-vdW-DF2": -0.52, "RPBE": -0.6}, {"member": "Zn", "r²SCAN+rVV10": 0.19, "PBEsol": 0.16, "rev-vdW-DF2": 0.12, "RPBE": 0.1}, {"member": "Zr", "r²SCAN+rVV10": -0.09, "PBEsol": -0.15, "rev-vdW-DF2": -0.14, "RPBE": -0.14}], "agreement": {"margin": 0.04, "all methods": {"on_each_member's_sign": {"agree": 18, "disagree": 1}, "on_each_pair's_order": {"agree": 160, "disagree": 0, "too_close_to_tell": 11}}, "PBEsol against r²SCAN+rVV10": {"on_each_member's_sign": {"agree": 18, "disagree": 1}, "on_each_pair's_order": {"agree": 161, "disagree": 0, "too_close_to_tell": 10}, "mean_difference": -0.0447, "mean_absolute_difference_as_percent_of_the_mean_size": 16.9, "mean_absolute_difference_in_changes_between_members_as_percent_of_their_mean_size": 16.6}, "rev-vdW-DF2 against r²SCAN+rVV10": {"on_each_member's_sign": {"agree": 18, "disagree": 1}, "on_each_pair's_order": {"agree": 163, "disagree": 0, "too_close_to_tell": 8}, "mean_difference": -0.0474, "mean_absolute_difference_as_percent_of_the_mean_size": 16.3, "mean_absolute_difference_in_changes_between_members_as_percent_of_their_mean_size": 12.9}, "RPBE against r²SCAN+rVV10": {"on_each_member's_sign": {"agree": 18, "disagree": 0, "too_close_to_tell": 1}, "on_each_pair's_order": {"agree": 164, "disagree": 0, "too_close_to_tell": 7}, "mean_difference": -0.0779, "mean_absolute_difference_as_percent_of_the_mean_size": 20.4, "mean_absolute_difference_in_changes_between_members_as_percent_of_their_mean_size": 11.8}}}, {"quantity": "the first layer buried under the substrate's top one, over lying on it, in eV per atom", "methods_and_checks": ["Slab DFT in our DFT code, on pseudomorphic layers in the face's smallest cell, whose stacking r²SCAN+rVV10 chose and each method relaxed (VASP's values are single points). A negative first layer wets. This method missed our own mark against measurements. In r²SCAN+rVV10 the first layer's sign gave the observed growth in 29 of 35 pairs, and wrongly said 'wets' in 1 and 'does not wet' in 5, while guessing that metals alone are wetted gets 29. Most of the latter misses are cobalt's. Real growth needn't be in equilibrium, and no nitride or carbide was among those pairs. On twelve of their own faces, metals' layers, which should be zero, were within 0.04 eV of it (about 1% of their cohesive energies). The smallest cell can hold a layer that isn't stable. "], "members": [{"member": "Ag", "r²SCAN+rVV10": -0.3, "PBEsol": -0.32, "rev-vdW-DF2": -0.3, "RPBE": -0.14}, {"member": "Al", "r²SCAN+rVV10": -0.25, "PBEsol": -0.25, "rev-vdW-DF2": -0.24, "RPBE": -0.22}, {"member": "Au", "r²SCAN+rVV10": -0.53, "PBEsol": -0.55, "rev-vdW-DF2": -0.52, "RPBE": -0.34}, {"member": "Hf", "r²SCAN+rVV10": -0.58, "PBEsol": -0.54, "rev-vdW-DF2": -0.54, "RPBE": -0.48}, {"member": "Ir", "r²SCAN+rVV10": -1.49, "PBEsol": -1.48, "rev-vdW-DF2": -1.44, "RPBE": -1.25}, {"member": "Mo", "r²SCAN+rVV10": -0.95, "PBEsol": -1.05, "rev-vdW-DF2": -1.01, "RPBE": -0.91}, {"member": "Nb", "note": "Its own record lists doubts.", "r²SCAN+rVV10": -0.72, "PBEsol": -0.76, "rev-vdW-DF2": -0.75, "RPBE": -0.66}, {"member": "Os", "r²SCAN+rVV10": -1.48, "PBEsol": -1.52, "rev-vdW-DF2": -1.47, "RPBE": -1.28}, {"member": "Pb", "note": "Its own record lists doubts.", "r²SCAN+rVV10": 0.17, "PBEsol": 0.13, "rev-vdW-DF2": 0.11, "RPBE": 0.2}, {"member": "Pd", "note": "Its own record lists doubts.", "r²SCAN+rVV10": -0.89, "PBEsol": -0.94, "rev-vdW-DF2": -0.9, "RPBE": -0.7}, {"member": "Pt", "note": "Its own record lists doubts.", "r²SCAN+rVV10": -1.1, "PBEsol": -1.1, "rev-vdW-DF2": -1.07, "RPBE": -0.87}, {"member": "Re", "r²SCAN+rVV10": -1.37, "PBEsol": -1.29, "rev-vdW-DF2": -1.24, "RPBE": -1.13}, {"member": "Ru", "r²SCAN+rVV10": -1.31, "PBEsol": -1.44, "rev-vdW-DF2": -1.39, "RPBE": -1.17}, {"member": "Ta", "r²SCAN+rVV10": -0.88, "PBEsol": -0.89, "rev-vdW-DF2": -0.86, "RPBE": -0.79}, {"member": "Ti", "note": "Its own record lists doubts.", "r²SCAN+rVV10": -0.51, "PBEsol": -0.57, "rev-vdW-DF2": -0.56, "RPBE": -0.49}, {"member": "V", "note": "Its own record lists doubts.", "r²SCAN+rVV10": -0.41, "PBEsol": -0.53, "rev-vdW-DF2": -0.51, "RPBE": -0.41}, {"member": "W", "r²SCAN+rVV10": -1.19, "PBEsol": -1.13, "rev-vdW-DF2": -1.09, "RPBE": -1.01, "r²SCAN+rVV10 in VASP": -1.19}, {"member": "Zn", "r²SCAN+rVV10": -0.32, "PBEsol": -0.3, "rev-vdW-DF2": -0.25, "RPBE": -0.16}, {"member": "Zr", "r²SCAN+rVV10": -0.46, "PBEsol": -0.46, "rev-vdW-DF2": -0.47, "RPBE": -0.41, "r²SCAN+rVV10 in VASP": -0.46}], "agreement": {"margin": 0.04, "all methods": {"on_each_member's_sign": {"agree": 19, "disagree": 0}, "on_each_pair's_order": {"agree": 153, "disagree": 7, "too_close_to_tell": 11}}, "PBEsol against r²SCAN+rVV10": {"on_each_member's_sign": {"agree": 19, "disagree": 0}, "on_each_pair's_order": {"agree": 158, "disagree": 2, "too_close_to_tell": 11}, "mean_difference": -0.0221, "mean_absolute_difference_as_percent_of_the_mean_size": 5.6, "mean_absolute_difference_in_changes_between_members_as_percent_of_their_mean_size": 11.6}, "rev-vdW-DF2 against r²SCAN+rVV10": {"on_each_member's_sign": {"agree": 19, "disagree": 0}, "on_each_pair's_order": {"agree": 159, "disagree": 1, "too_close_to_tell": 11}, "mean_difference": 0.00368, "mean_absolute_difference_as_percent_of_the_mean_size": 5.8, "mean_absolute_difference_in_changes_between_members_as_percent_of_their_mean_size": 12.6}, "RPBE against r²SCAN+rVV10": {"on_each_member's_sign": {"agree": 19, "disagree": 0}, "on_each_pair's_order": {"agree": 158, "disagree": 4, "too_close_to_tell": 9}, "mean_difference": 0.124, "mean_absolute_difference_as_percent_of_the_mean_size": 15.8, "mean_absolute_difference_in_changes_between_members_as_percent_of_their_mean_size": 17.5}, "r²SCAN+rVV10 in VASP against r²SCAN+rVV10": {"on_each_member's_sign": {"agree": 2, "disagree": 0}, "on_each_pair's_order": {"agree": 1, "disagree": 0}, "mean_difference": 0.0, "mean_absolute_difference_as_percent_of_the_mean_size": 0.0, "mean_absolute_difference_in_changes_between_members_as_percent_of_their_mean_size": 0.0}}}]}